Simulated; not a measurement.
{"material": "Fm-3m PbS(100) on F-43m GaN(110)", "family": "junctions of semiconductors and insulators", "design": {"substrate": "GaN F-43m", "film": "PbS", "fit": 1}, "method": "One abrupt interface between two stoichiometric slabs in vacuum, at 0 K, with the film strained to the substrate. Indices are on the axes of each space group's standard setting. Each crystal was relaxed beforehand in r²SCAN+rVV10 in VASP. The learned potential PET-MAD ranked its faces and endings, and with D3 chose the arrangement, and but for magnetic metals and some other magnets set the film's thinning and inner displacements and each slab's far face, which DFT holds as they are. r²SCAN+rVV10 in our DFT code (PAW, 480 eV, dipole correction) relaxed up to 6 Å on each side of the interface, and the same atoms of each slab alone, for up to three pairs of endings. The values are those of the pair with the highest work of separation less the cost of its two cuts, which is the potential's less what the bare slabs gain in DFT. Band edges are those of the unstrained bulk crystals in HSE06, plus any spin–orbit shift, lined up by the atoms' potentials in each slab's middle, and followed to the interface along any field there. The spin–orbit shifts of PbS are HSE06's own, on that build. They're how far the whole zone's edges move, against the mean potential, when the coupling is turned on. The spin–orbit shifts of GaN are from r²SCAN in VASP.", "check_against_measurements": {"summary": "The valence offsets were compared with published measurements on 103 pairs, whatever face was measured, and the conduction offsets on 40, many of them derived from measured gaps. They were 0.91 and 0.93 eV off (root mean square). Half of the valence offsets were within 0.38 eV, but 19 missed by over 1 eV, and the worst by 3.9 eV. Sorted afterwards, those with a face that is said to be made neutral by a partly filled plane, or with a warning of a field, did no better than predicting no change, and those with a gap of over 6 eV were about 1.2 eV off. The work and the dipole are unchecked. About a fifth of the library was added after this comparison: most of its magnets, ordered alloys and semimetals, every crystal of over 24 atoms, and those with Pr, Nd or a noble gas.", "properties": {"valence offset": {"bar": "missed, with a mean error in a change of 0.92 eV, against a bar of 0.35 and 1.76 for predicting no change", "least_change_taken_as_resolved": "0.95 eV"}, "conduction offset": {"bar": "missed, with a mean error in a change of 0.70 eV, against a bar of 0.35 and 1.42 for predicting no change", "least_change_taken_as_resolved": "0.95 eV"}}}, "known_limit": "Our DFT code often warns that a k-mesh, which is shifted off Γ, lacks the crystal's symmetry. For 107 bulk crystals with that warning, the HSE06 gaps were within 0.1 eV of VASP's. Its effect on the slabs is untested.", "warnings": ["Nothing tests how far the two crystals would react in time, or whether this interface could be grown. Other faces, endings or oxygen contents can give very different values."], "caution": "Some of these results are doubtful; see the notes after them.", "substrate": {"formula": "GaN", "space_group": "F-43m", "lattice_lengths_A": [4.497, 4.497, 4.497], "face": "(110)", "cells_in_the_ending": 1, "outer_planes_before_relaxing": "GaN, GaN at 1.6 Å", "on_the_relaxed_bare_face": "each element's outermost atom lies at a depth of 0.0 Å for N and 0.2 Å for Ga", "hse06_gap_eV": 3.0, "r2scan_rvv10_gap_without_spin_orbit_coupling_eV": 2.14, "spin_orbit_coupling_included": true, "bare_ionisation_energy_eV": 6.67, "bare_electron_affinity_eV": 3.66}, "film": {"formula": "PbS", "space_group": "Fm-3m", "lattice_lengths_A": [5.944, 5.944, 5.944], "face": "(100)", "cells_in_the_ending": 1, "outer_planes_before_relaxing": "PbS, PbS at 3.0 Å", "on_the_relaxed_bare_face": "each element's outermost atom lies at a depth of 0.0 Å for Pb and 0.1 Å for S", "note": "The lattice lengths are the unstrained crystal's, and the bare levels the strained film's.", "hse06_gap_eV": 0.3, "r2scan_rvv10_gap_without_spin_orbit_coupling_eV": 0.59, "spin_orbit_coupling_included": true, "bare_ionisation_energy_eV": 4.32, "bare_electron_affinity_eV": 4.01}, "fit": "5 cells of PbS(100) on 6 of GaN(110), with [031] along [001], in 85.8 Å² and 224 atoms; the film is strained by +1.5% and −4.3% in the plane and +0.6% along its normal", "values": {"valence_offset_eV": 1.6, "conduction_offset_eV": -1.1, "work_of_separation_J_per_m2": 0.84, "shortest_distance_across_A": 2.28, "interface_dipole_eV": -0.75, "alignment": "straddling (type I), with the lower conduction edge in PbS and the higher valence edge in PbS"}, "standard_errors": {}, "definitions": {"valence_offset_eV": "The film's valence edge less the substrate's.", "conduction_offset_eV": "The film's conduction edge less the substrate's.", "work_of_separation_J_per_m2": "The energy to part the interface into two relaxed slabs, with the film still strained.", "shortest_distance_across_A": "The shortest distance between an atom of the substrate and one of the film.", "interface_dipole_eV": "How far joining raises the film's levels against the substrate's, from where a common vacuum level puts them."}, "search": ["the learned potential PET-MAD, with D3's dispersion, relaxed 32 placings, and has a work of separation of 0.85 J/m² for this one", "GaN ends, before relaxing and in one cell of its face, in GaN, GaN at 1.6 Å", "PbS ends, before relaxing and in one cell of its face, in PbS, PbS at 3.0 Å"], "other_endings": [], "bonding": "shortest distance across 2.28 Å (S–Ga, the film's atom first); contacts within 1.17 times their covalent radii and 0.7 Å of both atoms' shortest: S–Ga 3.5 per nm² at 2.28–2.36 Å, Pb–N 3.5 per nm² at 2.47 Å, Pb–Ga 2.3 per nm² at 2.89–3.07 Å", "structure": {"cell_A": [[0.0, 8.993, 0.0], [-9.539, 0.0, 0.0], [0.0, 0.0, 56.0]], "symbols": "Ga N Ga N Ga N Ga N Ga N Ga N Ga N Ga N Ga N Ga N Ga N Ga N Ga N Ga N Ga N Ga N Ga N Ga N Ga N Ga N Ga N Ga N Ga N Ga N Ga N Ga N Ga N Ga N Ga N Ga N Ga N Ga N Ga N Ga N Ga N Ga N Ga N Ga N Ga N Ga N Ga N Ga N Ga N Ga N Ga N Ga N Ga N Ga N Ga N Ga N Ga N Ga N Ga N Ga N Ga N Ga N Ga N Ga N Ga N Ga N Ga N Ga N Ga N Ga N Ga N Ga N Ga N Ga N Ga N Ga N Ga N Ga N Pb S Pb S Pb S Pb S Pb S Pb S Pb S Pb S Pb S Pb S Pb S Pb S Pb S Pb S Pb S Pb S Pb S Pb S Pb S Pb S Pb S Pb S Pb S Pb S Pb S Pb S Pb S Pb S Pb S Pb S Pb S Pb S Pb S Pb S Pb S Pb S Pb S Pb S Pb S Pb S", "substrate_atoms": 144, "positions_from_the_learned_potential_A": [[-4.77, 2.47, 7.68], [-3.18, 3.36, 7.45], [-6.36, 0.02, 9.01], [-4.77, 1.12, 9.05], [-4.77, 2.26, 10.66], [-6.36, 3.38, 10.64], [-6.36, 0.0, 12.23], [-4.77, 1.12, 12.23], [-4.77, 2.25, 13.82], [-6.36, 3.37, 13.82], [-3.18, 0.0, 15.41], [-4.77, 1.12, 15.41], [-4.77, 2.25, 17.0], [-3.18, 3.37, 17.0], [-6.36, 0.0, 18.59], [-4.77, 1.12, 18.59], [-4.78, 2.25, 20.16], [-6.36, 3.38, 20.19], [-6.37, 8.99, 21.78], [-4.78, 1.12, 21.75], [-4.79, 2.26, 23.32], [-6.34, 3.39, 23.41], [-6.32, 0.03, 24.97], [-4.72, 1.13, 24.9], [-4.77, 6.96, 7.68], [-3.18, 7.86, 7.45], [-6.36, 4.51, 9.01], [-4.77, 5.61, 9.05], [-4.77, 6.75, 10.66], [-6.36, 7.88, 10.64], [-6.36, 4.5, 12.23], [-4.77, 5.62, 12.23], [-4.77, 6.74, 13.82], [-6.36, 7.87, 13.82], [-3.18, 4.5, 15.41], [-4.77, 5.62, 15.41], [-4.77, 6.74, 17.0], [-3.18, 7.87, 17.0], [-6.36, 4.5, 18.59], [-4.77, 5.62, 18.59], [-4.78, 6.75, 20.16], [-6.37, 7.87, 20.19], [-6.37, 4.51, 21.78], [-4.77, 5.62, 21.76], [-4.8, 6.76, 23.33], [-6.37, 7.88, 23.4], [-6.35, 4.59, 24.96], [-4.74, 5.66, 24.92], [-1.59, 2.47, 7.68], [-9.54, 3.36, 7.45], [-3.18, 0.02, 9.01], [-1.59, 1.12, 9.05], [-1.59, 2.26, 10.66], [-3.18, 3.38, 10.64], [-3.18, 0.0, 12.23], [-1.59, 1.12, 12.23], [-1.59, 2.25, 13.82], [-3.18, 3.37, 13.82], [-0.0, 0.0, 15.41], [-1.59, 1.12, 15.41], [-1.59, 2.25, 17.0], [-0.0, 3.37, 17.0], [-3.18, 0.0, 18.59], [-1.59, 1.12, 18.59], [-1.58, 2.25, 20.16], [-3.18, 3.36, 20.16], [-3.18, 0.01, 21.69], [-1.59, 1.11, 21.75], [-1.6, 2.26, 23.33], [-3.19, 3.35, 23.3], [-3.17, 0.1, 24.63], [-1.63, 1.08, 24.93], [-1.59, 6.96, 7.68], [-9.54, 7.86, 7.45], [-3.18, 4.51, 9.01], [-1.59, 5.61, 9.05], [-1.59, 6.75, 10.66], [-3.18, 7.88, 10.64], [-3.18, 4.5, 12.23], [-1.59, 5.62, 12.23], [-1.59, 6.74, 13.82], [-3.18, 7.87, 13.82], [-0.0, 4.5, 15.41], [-1.59, 5.62, 15.41], [-1.59, 6.74, 17.0], [-0.0, 7.87, 17.0], [-3.18, 4.5, 18.59], [-1.59, 5.62, 18.59], [-1.58, 6.75, 20.15], [-3.18, 7.85, 20.15], [-3.17, 4.51, 21.7], [-1.58, 5.62, 21.72], [-1.55, 6.74, 23.32], [-3.18, 7.82, 23.27], [-3.14, 4.73, 24.62], [-1.58, 5.62, 24.82], [-7.95, 2.47, 7.68], [-6.36, 3.36, 7.45], [-9.54, 0.02, 9.01], [-7.95, 1.12, 9.05], [-7.95, 2.26, 10.66], [-9.54, 3.38, 10.64], [0.0, 0.0, 12.23], [-7.95, 1.12, 12.23], [-7.95, 2.25, 13.82], [0.0, 3.37, 13.82], [-6.36, 0.0, 15.41], [-7.95, 1.12, 15.41], [-7.95, 2.25, 17.0], [-6.36, 3.37, 17.0], [0.0, 0.0, 18.59], [-7.95, 1.12, 18.59], [-7.94, 2.25, 20.18], [-9.53, 3.37, 20.18], [-9.52, 0.01, 21.73], [-7.94, 1.14, 21.79], [-7.93, 2.29, 23.38], [-0.01, 3.33, 23.34], [-9.53, 0.23, 24.69], [-7.92, 1.14, 24.98], [-7.95, 6.96, 7.68], [-6.36, 7.86, 7.45], [-9.54, 4.51, 9.01], [-7.95, 5.61, 9.05], [-7.95, 6.75, 10.66], [-9.54, 7.88, 10.64], [0.0, 4.5, 12.23], [-7.95, 5.62, 12.23], [-7.95, 6.74, 13.82], [0.0, 7.87, 13.82], [-6.36, 4.5, 15.41], [-7.95, 5.62, 15.41], [-7.95, 6.74, 17.0], [-6.36, 7.87, 17.0], [0.0, 4.5, 18.59], [-7.95, 5.62, 18.59], [-7.95, 6.73, 20.19], [-9.53, 7.87, 20.17], [-9.53, 4.5, 21.76], [-7.95, 5.63, 21.81], [-7.95, 6.72, 23.47], [-9.52, 7.88, 23.36], [-0.08, 4.49, 24.91], [-8.0, 5.53, 25.0], [-5.62, 4.49, 48.55], [-8.47, 5.39, 48.48], [-8.47, 5.39, 45.69], [-5.6, 4.49, 45.75], [-5.61, 4.49, 42.58], [-8.47, 5.39, 42.58], [-8.47, 5.39, 39.59], [-5.61, 4.49, 39.59], [-5.61, 4.49, 36.6], [-8.47, 5.39, 36.6], [-8.47, 5.39, 33.61], [-5.61, 4.49, 33.61], [-5.59, 4.45, 30.69], [-8.44, 5.39, 30.78], [-8.35, 5.77, 27.47], [-5.95, 3.83, 27.18], [-1.8, 6.29, 48.55], [-4.66, 7.19, 48.48], [-4.65, 7.18, 45.69], [-1.79, 6.29, 45.75], [-1.8, 6.29, 42.58], [-4.66, 7.19, 42.58], [-4.66, 7.19, 39.59], [-1.8, 6.29, 39.59], [-1.8, 6.29, 36.6], [-4.66, 7.19, 36.6], [-4.66, 7.19, 33.61], [-1.8, 6.29, 33.61], [-1.76, 6.25, 30.55], [-4.7, 7.16, 30.72], [-4.46, 6.44, 27.21], [-1.46, 6.55, 27.83], [-3.71, 0.89, 48.55], [-6.56, 1.79, 48.48], [-6.56, 1.79, 45.69], [-3.69, 0.89, 45.75], [-3.71, 0.89, 42.58], [-6.57, 1.79, 42.58], [-6.57, 1.79, 39.59], [-3.71, 0.89, 39.59], [-3.71, 0.89, 36.6], [-6.57, 1.79, 36.6], [-6.57, 1.79, 33.61], [-3.71, 0.89, 33.61], [-3.79, 0.91, 30.68], [-6.61, 1.79, 30.76], [-7.76, 1.81, 27.3], [-3.56, 0.37, 27.86], [-9.43, 2.69, 48.55], [-2.75, 3.59, 48.48], [-2.74, 3.59, 45.69], [-9.42, 2.69, 45.75], [-9.43, 2.69, 42.58], [-2.75, 3.59, 42.58], [-2.75, 3.59, 39.59], [-9.43, 2.69, 39.59], [-9.43, 2.69, 36.6], [-2.75, 3.59, 36.6], [-2.75, 3.59, 33.61], [-9.43, 2.69, 33.61], [-9.5, 2.78, 30.72], [-2.76, 3.58, 30.69], [-3.51, 2.53, 26.51], [-0.33, 3.44, 26.98], [-7.53, 8.08, 48.55], [-0.84, 8.99, 48.48], [-0.84, 8.98, 45.69], [-7.51, 8.08, 45.75], [-7.52, 8.09, 42.58], [-0.84, 8.99, 42.58], [-0.84, 8.99, 39.59], [-7.52, 8.09, 39.59], [-7.52, 8.09, 36.6], [-0.84, 8.99, 36.6], [-0.84, 8.99, 33.61], [-7.52, 8.09, 33.61], [-7.38, 8.08, 30.69], [-0.85, 0.03, 30.72], [-0.97, 0.07, 27.96], [-6.61, 8.05, 27.02]], "relaxed_positions_A": [[-4.77, 2.47, 7.68], [-3.18, 3.36, 7.45], [-6.36, 0.02, 9.01], [-4.77, 1.12, 9.05], [-4.77, 2.26, 10.66], [-6.36, 3.38, 10.64], [-6.36, 0.0, 12.23], [-4.77, 1.12, 12.23], [-4.77, 2.25, 13.82], [-6.36, 3.37, 13.82], [-3.18, 0.0, 15.41], [-4.77, 1.12, 15.41], [-4.77, 2.25, 17.0], [-3.18, 3.37, 17.0], [-6.36, 0.0, 18.59], [-4.77, 1.12, 18.59], [-4.78, 2.25, 20.17], [-6.36, 3.38, 20.19], [-6.37, 8.98, 21.79], [-4.78, 1.12, 21.74], [-4.79, 2.25, 23.33], [-6.34, 3.4, 23.41], [-6.31, 0.04, 24.98], [-4.71, 1.14, 24.9], [-4.77, 6.96, 7.68], [-3.18, 7.86, 7.45], [-6.36, 4.51, 9.01], [-4.77, 5.61, 9.05], [-4.77, 6.75, 10.66], [-6.36, 7.88, 10.64], [-6.36, 4.5, 12.23], [-4.77, 5.62, 12.23], [-4.77, 6.74, 13.82], [-6.36, 7.87, 13.82], [-3.18, 4.5, 15.41], [-4.77, 5.62, 15.41], [-4.77, 6.74, 17.0], [-3.18, 7.87, 17.0], [-6.36, 4.5, 18.59], [-4.77, 5.62, 18.59], [-4.78, 6.74, 20.17], [-6.36, 7.87, 20.18], [-6.37, 4.51, 21.79], [-4.77, 5.62, 21.76], [-4.79, 6.76, 23.35], [-6.36, 7.88, 23.4], [-6.35, 4.59, 24.98], [-4.73, 5.66, 24.93], [-1.59, 2.47, 7.68], [-9.54, 3.36, 7.45], [-3.18, 0.02, 9.01], [-1.59, 1.12, 9.05], [-1.59, 2.26, 10.66], [-3.18, 3.38, 10.64], [-3.18, 0.0, 12.23], [-1.59, 1.12, 12.23], [-1.59, 2.25, 13.82], [-3.18, 3.37, 13.82], [0.0, 0.0, 15.41], [-1.59, 1.12, 15.41], [-1.59, 2.25, 17.0], [0.0, 3.37, 17.0], [-3.18, 0.0, 18.59], [-1.59, 1.12, 18.59], [-1.58, 2.25, 20.17], [-3.18, 3.36, 20.16], [-3.18, 0.01, 21.71], [-1.59, 1.11, 21.74], [-1.59, 2.26, 23.33], [-3.19, 3.35, 23.29], [-3.17, 0.09, 24.68], [-1.63, 1.1, 24.92], [-1.59, 6.96, 7.68], [-9.54, 7.86, 7.45], [-3.18, 4.51, 9.01], [-1.59, 5.61, 9.05], [-1.59, 6.75, 10.66], [-3.18, 7.88, 10.64], [-3.18, 4.5, 12.23], [-1.59, 5.62, 12.23], [-1.59, 6.74, 13.82], [-3.18, 7.87, 13.82], [0.0, 4.5, 15.41], [-1.59, 5.62, 15.41], [-1.59, 6.74, 17.0], [0.0, 7.87, 17.0], [-3.18, 4.5, 18.59], [-1.59, 5.62, 18.59], [-1.58, 6.75, 20.16], [-3.18, 7.86, 20.16], [-3.17, 4.52, 21.71], [-1.58, 5.63, 21.72], [-1.55, 6.75, 23.34], [-3.17, 7.83, 23.28], [-3.14, 4.71, 24.65], [-1.57, 5.61, 24.82], [-7.95, 2.47, 7.68], [-6.36, 3.36, 7.45], [-9.54, 0.02, 9.01], [-7.95, 1.12, 9.05], [-7.95, 2.26, 10.66], [-9.54, 3.38, 10.64], [0.0, 0.0, 12.23], [-7.95, 1.12, 12.23], [-7.95, 2.25, 13.82], [0.0, 3.37, 13.82], [-6.36, 0.0, 15.41], [-7.95, 1.12, 15.41], [-7.95, 2.25, 17.0], [-6.36, 3.37, 17.0], [0.0, 0.0, 18.59], [-7.95, 1.12, 18.59], [-7.94, 2.25, 20.19], [-9.53, 3.37, 20.18], [-9.52, 0.01, 21.75], [-7.94, 1.14, 21.79], [-7.92, 2.29, 23.41], [-0.0, 3.33, 23.34], [-9.53, 0.23, 24.73], [-7.91, 1.14, 24.99], [-7.95, 6.96, 7.68], [-6.36, 7.86, 7.45], [-9.54, 4.51, 9.01], [-7.95, 5.61, 9.05], [-7.95, 6.75, 10.66], [-9.54, 7.88, 10.64], [0.0, 4.5, 12.23], [-7.95, 5.62, 12.23], [-7.95, 6.74, 13.82], [0.0, 7.87, 13.82], [-6.36, 4.5, 15.41], [-7.95, 5.62, 15.41], [-7.95, 6.74, 17.0], [-6.36, 7.87, 17.0], [0.0, 4.5, 18.59], [-7.95, 5.62, 18.59], [-7.95, 6.73, 20.2], [-9.53, 7.87, 20.17], [-9.53, 4.5, 21.78], [-7.95, 5.64, 21.81], [-7.94, 6.72, 23.49], [-9.51, 7.88, 23.37], [-0.07, 4.5, 24.93], [-7.99, 5.54, 25.0], [-5.67, 4.44, 48.52], [-8.53, 5.34, 48.45], [-8.52, 5.34, 45.67], [-5.66, 4.44, 45.73], [-5.67, 4.45, 42.56], [-8.53, 5.34, 42.56], [-8.53, 5.34, 39.57], [-5.67, 4.45, 39.57], [-5.67, 4.45, 36.58], [-8.53, 5.34, 36.58], [-8.53, 5.34, 33.59], [-5.67, 4.45, 33.59], [-5.63, 4.41, 30.71], [-8.52, 5.34, 30.75], [-8.34, 5.74, 27.55], [-5.94, 3.78, 27.16], [-1.86, 6.24, 48.52], [-4.71, 7.14, 48.45], [-4.7, 7.14, 45.67], [-1.84, 6.24, 45.73], [-1.85, 6.24, 42.56], [-4.71, 7.14, 42.56], [-4.71, 7.14, 39.57], [-1.85, 6.24, 39.57], [-1.85, 6.24, 36.58], [-4.71, 7.14, 36.58], [-4.71, 7.14, 33.59], [-1.85, 6.24, 33.59], [-1.82, 6.2, 30.57], [-4.77, 7.12, 30.66], [-4.45, 6.38, 27.28], [-1.41, 6.55, 27.79], [-3.76, 0.84, 48.52], [-6.62, 1.75, 48.45], [-6.61, 1.74, 45.67], [-3.75, 0.85, 45.73], [-3.76, 0.85, 42.56], [-6.62, 1.75, 42.56], [-6.62, 1.75, 39.57], [-3.76, 0.85, 39.57], [-3.76, 0.85, 36.58], [-6.62, 1.75, 36.58], [-6.62, 1.75, 33.59], [-3.76, 0.85, 33.59], [-3.84, 0.86, 30.67], [-6.67, 1.75, 30.71], [-7.74, 1.77, 27.36], [-3.52, 0.32, 27.78], [-9.49, 2.64, 48.52], [-2.8, 3.55, 48.45], [-2.8, 3.54, 45.67], [-9.47, 2.64, 45.73], [-9.48, 2.65, 42.56], [-2.8, 3.55, 42.56], [-2.8, 3.55, 39.57], [-9.48, 2.65, 39.57], [-9.48, 2.65, 36.58], [-2.8, 3.55, 36.58], [-2.8, 3.55, 33.59], [-9.48, 2.65, 33.59], [-9.53, 2.73, 30.72], [-2.84, 3.53, 30.6], [-3.46, 2.53, 26.52], [-0.3, 3.43, 26.98], [-7.58, 8.04, 48.52], [-0.89, 8.94, 48.45], [-0.89, 8.94, 45.67], [-7.56, 8.04, 45.73], [-7.57, 8.04, 42.56], [-0.9, 8.94, 42.56], [-0.9, 8.94, 39.57], [-7.57, 8.04, 39.57], [-7.57, 8.04, 36.58], [-0.9, 8.94, 36.58], [-0.9, 8.94, 33.59], [-7.57, 8.04, 33.59], [-7.44, 8.05, 30.7], [-0.95, -0.01, 30.76], [-0.92, 0.06, 28.03], [-6.57, 8.02, 27.0]], "largest_force_eV_per_A": 0.074}, "notes_on_the_results": {"warnings": ["Spin–orbit coupling may close or invert PbS's gap, so its edges may be out by a few tenths of an eV.", "The joined cell has rearranged, moving an atom of Pb in PbS by 1.6 Å, and another search could end elsewhere.", "The comparison with measurements had no search of the whole zone, and took every spin–orbit shift from r²SCAN, so it doesn't test how the edges of PbS are found here."]}, "run_times": ["structure search with the learned potential PET-MAD and D3 (224 atoms): 371 s on 16 vCPUs (AMD EPYC).", "r²SCAN+rVV10 potentials and edges of a bulk crystal in our DFT code, 2 runs (2 atoms): 5 to 6 s each on 16 vCPUs (AMD EPYC).", "HSE06 band edges of a bulk crystal in our DFT code, 2 runs (2 atoms): 4 to 8 s each on 16 vCPUs (AMD EPYC).", "r²SCAN+rVV10 relaxation of a slab in our DFT code, 3 runs (80 to 224 atoms): 89 to 1,013 s each on 16 vCPUs (Intel Xeon).", "r²SCAN+rVV10 single point of a slab in our DFT code, 3 runs (80 to 224 atoms): 82 to 538 s each on 16 vCPUs (Intel Xeon).", "HSE06 band edges of GaN, at listed points and over the zone, in our DFT code (2 atoms): 10 s on 16 vCPUs (Intel Xeon).", "HSE06 band edges of PbS, at listed points and over the zone, in our DFT code (2 atoms): 9 s on 16 vCPUs (AMD EPYC).", "HSE06 band edges of PbS over the zone, without and with spin–orbit coupling, each started from r²SCAN, in our DFT code (2 atoms): 54 s on 16 vCPUs (Intel Xeon)."]}